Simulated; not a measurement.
{"formula": "LaCuZnAs2", "space_group": "P3m1", "property": "Pockels effect", "method": {"name": "r²SCAN perturbation theory for χ⁽²⁾, the Raman tensors, the Born charges and the vibrations at Γ, in a clamped cell at 0 K and at low optical frequency", "program": "The DFT code, with our own scripts for combining those by Veithen, Gonze and Ghosez's formula", "known_error": "The error of these figures isn't known, since our tests against measurement counted no such run."}, "notes": ["Copper's filled 3d levels lie too high in r²SCAN, which often makes the gap far too narrow, so the electrons' response may be several times too large."], "caution": "Some of these results are doubtful; see the notes after them.", "structure": {"cell": {"a": 4.194, "c": 6.946}, "sites": [["La", "1a", 0, 0, 0], ["Cu", "1b", "1/3", "2/3", 0.3428], ["Zn", "1c", "2/3", "1/3", 0.6093], ["As", "1b", "1/3", "2/3", 0.7192], ["As", "1c", "2/3", "1/3", 0.2527]], "relaxed_in": "r²SCAN", "starting_structure": "a guess, made by putting other elements into another crystal's structure, and relaxing or resizing it with learned potentials"}, "values": {"largest_r_pm_per_V": null, "largest_n3r_pm_per_V": null, "largest_n3r_over_the_permittivity_along_the_field_pm_per_V": null}, "ground_state": {"method": "r²SCAN", "program": "dft", "energy_above_hull_meV_per_atom": 2, "magnetic_order": "none"}, "notes_on_the_results": {"notes": ["This run failed a check, so its figures are only in these notes, as calculated, and aren't given as values. In r²SCAN the gap is only 0.29 eV, under our limit of 0.3 eV, below which a response of third order may be far off.", "The electrons' response keeps r²SCAN's own gap, which is about 0.3 eV on its k-mesh, though a mesh can miss the band edges. The cell is clamped, as above its acoustic resonances, so the part that a piezoelectric strain adds is left out.", "r in pm/V, with its electrons' and its ions' parts in brackets, and x along a and z along c: r₂₂ = +5.83 (+5.68, +0.15), r₅₁ = −3.95 (−4.10, +0.15), r₁₃ = −3.04 (−4.35, +1.30), r₃₃ = +0.79 (−1.10, +1.90), and symmetry gives the rest.", "The largest coefficient for any polarisation of the light and direction of the field is 8.17 pm/V, for light polarised at θ = 66° from z and φ = 30° from x, and a field at θ = 73° from z and φ = 30° from x. The clamped permittivity along that field is 25.8.", "Of that coefficient, taken as positive, the electrons give +8.57 pm/V and the ions −0.40. The ions' largest parts come from the vibrations at 177 cm⁻¹ (−0.28 pm/V, with its kinetic energy 63% on As and 18% on Cu), 57 cm⁻¹ (+0.23 pm/V, with 37% on As, 36% on Zn and 26% on Cu) and 150 cm⁻¹ (−0.18 pm/V, with 67% on As and 27% on La).", "The electrons' refractive index n at low frequency is 4.097 for light polarised across c and 4.218 along it. A field E changes the refractive index n by −n³rE/2.", "The product n³r reaches 570 pm/V, for about the same light and field as r.", "The ratio of n³r to the clamped permittivity along the field reaches 22.2 pm/V, for about the same light and field as r.", "The remaining notes are on the crystal's structure and ground state.", "In r²SCAN, a gap as narrow as this crystal's is often half the real one, or less."]}, "run_times": {"this_property": ["r²SCAN DFPT Raman tensors and χ⁽²⁾ with their ground state (5 atoms, 144 k-points, 1,352-point k-mesh for the density and further k-points of its own for the field's response): 13 min on 16 vCPUs (AMD EPYC).", "r²SCAN DFPT Γ-point phonons, permittivity and Born charges with their ground state (5 atoms, 450 k-points, 1,176-point k-mesh for the density and further k-points of its own for the field's response): 50 s on 16 vCPUs (AMD EPYC).", "Together these used 3.8 vCPU-hours."]}}